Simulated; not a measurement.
{"series": "Reactions with SiH3N(CH3)2 in the gas: exchange of ligands, by its Si–N(CH3)2, at a precursor's CH2CHCH2", "what_changes": "the precursor, which may be a fragment of one or the product of its earlier exchanges, and may never have been made", "about": "These values are gathered from the members' own records, and the series may have further members that aren't given here. A pair of members is compared in the methods that have both. The methods disagree on it if two put it in opposite orders, each by more than any stated margin, and it's otherwise too close to tell if one is within that margin. Signs are counted likewise. A percentage is null where the mean size is within the margin. Agreement between methods doesn't show that they're right.", "quantities": [{"quantity": "the reaction's enthalpy at 298 K, in kJ/mol", "methods_and_checks": ["Single points in def2-TZVPD in PySCF, on ωB97X-D3(BJ) structures (or in a few cases ωB97X-V's) that the learned potential OrbMol-v2 proposed, with harmonic thermal terms. Each is one reaction of free molecules in the gas, which was listed by rule, and the pair may react faster in another way. Against measurements on small molecules, ωB97M-V missed three of our five marks. Its reaction enthalpies are off by 7 kJ/mol on average (8%) in 27 cases with no transition metal, which passed, and by 20 (24%) in 14 with one, which missed. Its 16 rates of abstraction are off threefold on average, which passed. Its 12 other rates are off twentyfold, and their changes between like cases by 106%, which missed. The worst are its only two of transition metals: Ti(NMe2)4 with NH3 is ten million times too slow, for no known reason, and Fe(CO)4 with H2, which changes spin, 20,000 times too fast. Its 20 activation energies are off by 7 kJ/mol (42%), which missed. In that order CCSD(T), which lacks that Ti case, is off by 6%, 16%, elevenfold, eightfold and 21%. Four more cases have no calculated rate. Nearly all the rates are of silanes and germanes, and none is of Mo, W, Ru, Rh or Ir, nor of an exchange between centres, a silylation, an addition to an oxo or a transfer of O."], "members": [{"member": "Co(CH2CHCH2)(CO)3 + SiH3N(CH3)2 → Co(N(CH3)2)(CO)3 + SiH3CH2CHCH2 (Co(N(CH3)2)(CO)3 as a triplet)", "note": "Its own record has doubts.", "ωB97M-V": 102.8, "PW6B95-D3(BJ)": 99.9, "PBE0-D3(BJ)": 100.6, "r²SCAN-D4": 133.0}, {"member": "Ir(CH2CHCH2)(CO)3 + SiH3N(CH3)2 → Ir(N(CH3)2)(CO)3 + SiH3CH2CHCH2", "note": "Its own record has doubts.", "ωB97M-V": 93.6, "PW6B95-D3(BJ)": 79.8, "PBE0-D3(BJ)": 83.0, "r²SCAN-D4": 71.6}, {"member": "Mo(CH2CHCH2)4 + SiH3N(CH3)2 → Mo(CH2CHCH2)3(N(CH3)2) + SiH3CH2CHCH2", "note": "Its own record has doubts.", "ωB97M-V": 81.9, "PW6B95-D3(BJ)": 85.6, "PBE0-D3(BJ)": 76.9, "r²SCAN-D4": 65.4}, {"member": "Mo(CH2CHCH2)Cp(CO)2 + SiH3N(CH3)2 → Mo(N(CH3)2)Cp(CO)2 + SiH3CH2CHCH2 (Cp is cyclopentadienyl, C5H5)", "note": "Its own record has doubts.", "ωB97M-V": 93.4, "PW6B95-D3(BJ)": 93.1, "PBE0-D3(BJ)": 94.4, "r²SCAN-D4": 81.4}, {"member": "Ni(CH2CHCH2)2 + SiH3N(CH3)2 → Ni(CH2CHCH2)(N(CH3)2) + SiH3CH2CHCH2", "note": "Its own record has doubts.", "ωB97M-V": 117.9, "PW6B95-D3(BJ)": 113.8, "PBE0-D3(BJ)": 109.5, "r²SCAN-D4": 105.7}, {"member": "Ni(CH2CHCH2)Cp + SiH3N(CH3)2 → Ni(N(CH3)2)Cp + SiH3CH2CHCH2 (Cp is cyclopentadienyl, C5H5) (Ni(N(CH3)2)Cp as a triplet)", "note": "Its own record has doubts.", "ωB97M-V": 87.4, "PW6B95-D3(BJ)": 84.7, "PBE0-D3(BJ)": 79.2, "r²SCAN-D4": 112.6}, {"member": "Pt(CH2CHCH2)2 + SiH3N(CH3)2 → Pt(CH2CHCH2)(N(CH3)2) + SiH3CH2CHCH2", "ωB97M-V": 101.7, "PW6B95-D3(BJ)": 92.0, "PBE0-D3(BJ)": 90.3, "r²SCAN-D4": 80.0}, {"member": "Rh(CH2CHCH2)(CO)2 + SiH3N(CH3)2 → Rh(N(CH3)2)(CO)2 + SiH3CH2CHCH2", "ωB97M-V": 152.3, "PW6B95-D3(BJ)": 144.1, "PBE0-D3(BJ)": 138.1, "r²SCAN-D4": 127.4}, {"member": "Rh(CH2CHCH2)3 + SiH3N(CH3)2 → Rh(CH2CHCH2)2(N(CH3)2) + SiH3CH2CHCH2", "ωB97M-V": 130.4, "PW6B95-D3(BJ)": 122.5, "PBE0-D3(BJ)": 121.8, "r²SCAN-D4": 112.2}, {"member": "Ru(CH2CHCH2)2(cod) + SiH3N(CH3)2 → Ru(CH2CHCH2)(N(CH3)2)(cod) + SiH3CH2CHCH2 (cod is 1,5-cyclooctadiene, C8H12)", "note": "Its own record has doubts.", "ωB97M-V": 145.0, "PW6B95-D3(BJ)": 144.3, "PBE0-D3(BJ)": 139.3, "r²SCAN-D4": 137.0}], "agreement": {"margin": 4.0, "all methods": {"on_each_member's_sign": {"agree": 10, "disagree": 0}, "on_each_pair's_order": {"agree": 30, "disagree": 10, "too_close_to_tell": 5}}, "PW6B95-D3(BJ) against ωB97M-V": {"on_each_member's_sign": {"agree": 10, "disagree": 0}, "on_each_pair's_order": {"agree": 38, "disagree": 2, "too_close_to_tell": 5}, "mean_difference": -4.66, "mean_absolute_difference_as_percent_of_the_mean_size": 4.9, "mean_absolute_difference_in_changes_between_members_as_percent_of_their_mean_size": 21.4}, "PBE0-D3(BJ) against ωB97M-V": {"on_each_member's_sign": {"agree": 10, "disagree": 0}, "on_each_pair's_order": {"agree": 39, "disagree": 1, "too_close_to_tell": 5}, "mean_difference": -7.33, "mean_absolute_difference_as_percent_of_the_mean_size": 6.8, "mean_absolute_difference_in_changes_between_members_as_percent_of_their_mean_size": 18.4}, "r²SCAN-D4 against ωB97M-V": {"on_each_member's_sign": {"agree": 10, "disagree": 0}, "on_each_pair's_order": {"agree": 32, "disagree": 8, "too_close_to_tell": 5}, "mean_difference": -8.01, "mean_absolute_difference_as_percent_of_the_mean_size": 17.3, "mean_absolute_difference_in_changes_between_members_as_percent_of_their_mean_size": 70.8}}}, {"quantity": "the enthalpy of the fastest path's highest saddle over the free reactants at 298 K, in kJ/mol", "methods_and_checks": ["Single points in def2-TZVPD in PySCF, on ωB97X-D3(BJ) structures (or in a few cases ωB97X-V's) that the learned potential OrbMol-v2 proposed, with harmonic thermal terms. Each is one reaction of free molecules in the gas, which was listed by rule, and the pair may react faster in another way. Against measurements on small molecules, ωB97M-V missed three of our five marks. Its reaction enthalpies are off by 7 kJ/mol on average (8%) in 27 cases with no transition metal, which passed, and by 20 (24%) in 14 with one, which missed. Its 16 rates of abstraction are off threefold on average, which passed. Its 12 other rates are off twentyfold, and their changes between like cases by 106%, which missed. The worst are its only two of transition metals: Ti(NMe2)4 with NH3 is ten million times too slow, for no known reason, and Fe(CO)4 with H2, which changes spin, 20,000 times too fast. Its 20 activation energies are off by 7 kJ/mol (42%), which missed. In that order CCSD(T), which lacks that Ti case, is off by 6%, 16%, elevenfold, eightfold and 21%. Four more cases have no calculated rate. Nearly all the rates are of silanes and germanes, and none is of Mo, W, Ru, Rh or Ir, nor of an exchange between centres, a silylation, an addition to an oxo or a transfer of O."], "members": [{"member": "Co(CH2CHCH2)(CO)3 + SiH3N(CH3)2 → Co(N(CH3)2)(CO)3 + SiH3CH2CHCH2 (Co(N(CH3)2)(CO)3 as a triplet)", "note": "Its own record has doubts.", "ωB97M-V": 161.1, "PW6B95-D3(BJ)": 169.1, "PBE0-D3(BJ)": 178.5, "r²SCAN-D4": 242.9}, {"member": "Ir(CH2CHCH2)(CO)3 + SiH3N(CH3)2 → Ir(N(CH3)2)(CO)3 + SiH3CH2CHCH2", "note": "Its own record has doubts.", "ωB97M-V": 119.2, "PW6B95-D3(BJ)": 112.4, "PBE0-D3(BJ)": 109.1, "r²SCAN-D4": 102.6}, {"member": "Mo(CH2CHCH2)4 + SiH3N(CH3)2 → Mo(CH2CHCH2)3(N(CH3)2) + SiH3CH2CHCH2", "note": "Its own record has doubts.", "ωB97M-V": 196.7, "PW6B95-D3(BJ)": 188.1, "PBE0-D3(BJ)": 201.6, "r²SCAN-D4": 207.8}, {"member": "Mo(CH2CHCH2)Cp(CO)2 + SiH3N(CH3)2 → Mo(N(CH3)2)Cp(CO)2 + SiH3CH2CHCH2 (Cp is cyclopentadienyl, C5H5)", "note": "Its own record has doubts.", "ωB97M-V": 183.8, "PW6B95-D3(BJ)": 180.8, "PBE0-D3(BJ)": 188.0, "r²SCAN-D4": 185.6}, {"member": "Ni(CH2CHCH2)Cp + SiH3N(CH3)2 → Ni(N(CH3)2)Cp + SiH3CH2CHCH2 (Cp is cyclopentadienyl, C5H5) (Ni(N(CH3)2)Cp as a triplet)", "note": "Its own record has doubts.", "ωB97M-V": 106.5, "PW6B95-D3(BJ)": 107.1, "PBE0-D3(BJ)": 100.1, "r²SCAN-D4": 137.7}, {"member": "Pt(CH2CHCH2)2 + SiH3N(CH3)2 → Pt(CH2CHCH2)(N(CH3)2) + SiH3CH2CHCH2", "ωB97M-V": 97.1, "PW6B95-D3(BJ)": 92.5, "PBE0-D3(BJ)": 87.9, "r²SCAN-D4": 82.7}, {"member": "Rh(CH2CHCH2)(CO)2 + SiH3N(CH3)2 → Rh(N(CH3)2)(CO)2 + SiH3CH2CHCH2", "ωB97M-V": 122.6, "PW6B95-D3(BJ)": 120.7, "PBE0-D3(BJ)": 112.7, "r²SCAN-D4": 106.0}, {"member": "Rh(CH2CHCH2)3 + SiH3N(CH3)2 → Rh(CH2CHCH2)2(N(CH3)2) + SiH3CH2CHCH2", "ωB97M-V": 118.8, "PW6B95-D3(BJ)": 115.2, "PBE0-D3(BJ)": 119.4, "r²SCAN-D4": 117.4}, {"member": "Ru(CH2CHCH2)2(cod) + SiH3N(CH3)2 → Ru(CH2CHCH2)(N(CH3)2)(cod) + SiH3CH2CHCH2 (cod is 1,5-cyclooctadiene, C8H12)", "note": "Its own record has doubts.", "ωB97M-V": 176.4, "PW6B95-D3(BJ)": 172.7, "PBE0-D3(BJ)": 179.0, "r²SCAN-D4": 184.4}], "agreement": {"margin": 4.0, "all methods": {"on_each_member's_sign": {"agree": 9, "disagree": 0}, "on_each_pair's_order": {"agree": 26, "disagree": 7, "too_close_to_tell": 3}}, "PW6B95-D3(BJ) against ωB97M-V": {"on_each_member's_sign": {"agree": 9, "disagree": 0}, "on_each_pair's_order": {"agree": 32, "disagree": 0, "too_close_to_tell": 4}, "mean_difference": -2.62, "mean_absolute_difference_as_percent_of_the_mean_size": 3.2, "mean_absolute_difference_in_changes_between_members_as_percent_of_their_mean_size": 12.0}, "PBE0-D3(BJ) against ωB97M-V": {"on_each_member's_sign": {"agree": 9, "disagree": 0}, "on_each_pair's_order": {"agree": 32, "disagree": 0, "too_close_to_tell": 4}, "mean_difference": -0.656, "mean_absolute_difference_as_percent_of_the_mean_size": 5.1, "mean_absolute_difference_in_changes_between_members_as_percent_of_their_mean_size": 24.2}, "r²SCAN-D4 against ωB97M-V": {"on_each_member's_sign": {"agree": 9, "disagree": 0}, "on_each_pair's_order": {"agree": 26, "disagree": 6, "too_close_to_tell": 4}, "mean_difference": 9.43, "mean_absolute_difference_as_percent_of_the_mean_size": 14.3, "mean_absolute_difference_in_changes_between_members_as_percent_of_their_mean_size": 75.9}}}]}